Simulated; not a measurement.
{"subject": "Diffusion of N as an interstitial along the coincidence interface of Al3Sc(111) with N-terminated TiN(111)", "series": ["Interstitials diffusing along the coincidence interface of Al3Sc(111) with N-terminated TiN(111), in which the moving element changes", "Diffusion of N as an interstitial along interfaces of Al3Sc (L12), in which the liner or cap changes"], "method": "Plane-wave PAW r²SCAN, at a cutoff of 510 eV, with no spin–orbit coupling, zero-point energy, tunnelling or entropy. The periodic cell has 156 sites and one defect, 10.0 Å from its images. Its size is fixed, as are the atoms at its second interface, 13.0 Å away through the Al3Sc and 8.8 Å on the other side. The perfect crystal's cell has 108 sites, and meshes that are about as dense. A learned potential proposed the defect's forms and the hops between them, some of several atoms at once, from 4.5 Å into the Al3Sc, where heights are negative, to 1.0 Å beyond the interface. The guest wasn't tried on the sites of the TiN or inside that, where it may lie lower. An optimiser of ours then relaxed on r²SCAN's forces the forms that might be lowest, and the forms and saddles of the lowest routes, aiming at 0.03 eV/Å, on 4 k-points and with a Gaussian smearing of 0.25 eV. Those runs had no spin. Hops in which atoms pass from site to site in a ring round the cell, or that take an antisite about half its width from the rest of the defect, were left out. Each relaxed hop was traced from end to end, in steps that move no atom by more than about 1 Å, so a short one may have no points but its ends and its top. No frequencies were calculated. Each energy is a single point on 27 k-points, with a search for lower electronic states, extrapolated from a smearing of 0.15 eV. There the program solves a few k-points and interpolates to the rest, and the search's trials take a coarser mesh. The other methods are such single points on r²SCAN's deciding structures, on 27 k-points, scaled to their own volume of Al3Sc: PBEsol (480 eV, lengths × 0.9961) and RPBE (480 eV, lengths × 1.0128). Lengths, charges and moments are r²SCAN's. A route is a chain of hops that carries N on without end, at least partly along the named direction, and its migration barrier is its highest point over that defect's lowest form. Each migration barrier counts from the lowest state in its own cell, so where the interface binds the mover it can have a higher one than the crystal and still carry more.", "known_errors": "In random cases without a gap, a second search, twice as hard and on another potential, changed the easiest direction's value by 0.03 eV on average (2% of the mean value), and by over 0.1 eV in 4 of 32, and the other direction's by 0.02 eV on average (1% of the mean value), and by over 0.1 eV in 3 of 32. In tests, mostly of metals' grain boundaries, a new search in a cell of about twice the area changed the easiest direction's value by 0.15 eV on average (8% of the mean value), and by over 0.1 eV in 7 of 12, and the other direction's by 0.13 eV on average (6% of the mean value), and by over 0.1 eV in 3 of 11. One ordered boundary or interface at 0 K isn't a real one, which is more disordered and has many routes.", "lab_check": "This sort missed its lab check, of activation energies along wires' interfaces. Differences between liners or caps were off by 0.39 eV, or 128% of their measured size. Real liners and caps are often amorphous, and ours are crystals.", "clean_interface": {"method": "r²SCAN", "surface_cells_of_wire_and_partner": [1, 4], "angle_between_their_shortest_lattice_vectors_deg": 0.0, "wire_strain_percent": 0, "partner_principal_strains_percent": [-3.4, -3.4], "wire_thickness_A": 13.0, "partner_thickness_A": 8.8, "wire_atoms_in_a_full_layer": 12, "wire_atoms_added_at_the_interface": 0, "wires_outer_layers": [{"atoms": 12, "spacing_from_the_partners_first_layer_A": 1.15}], "pairs_across_the_interface": {"Al-N": {"shortest_A": 1.98, "within_2.3_A": {"pairs_per_nm2": 31.1, "mean_A": 1.98}}, "Al-Ti": {"shortest_A": 2.95, "within_3.37_A": {"pairs_per_nm2": 31.1, "mean_A": 2.96}}, "Sc-N": {"shortest_A": 2.16, "within_2.89_A": {"pairs_per_nm2": 10.4, "mean_A": 2.16}}, "Sc-Ti": {"shortest_A": 3.1, "within_3.96_A": {"pairs_per_nm2": 10.4, "mean_A": 3.1}}}, "work_of_separation_J_m2": 4.72, "work_of_parting_one_layer_within_the_wire_J_m2": 2.67, "found_by": "learned potentials' searches over translations and the number of the wire's formula units, with the lowest forms relaxed in r²SCAN. The orientation and termination were chosen, and the interface was kept sharp."}, "in_the_perfect_crystal": [{"defect": "N as an interstitial", "searched": {"PET-MAD": {"starts": 25, "forms": 2, "paths": 14}, "r²SCAN": {"forms": 2, "paths": 2}}, "forms": [{"form": "A", "N": {"neighbours_A": {"Al": [2.02, 2.02, 2.02, 2.02], "Sc": [2.16, 2.16]}, "next_atom_beyond_those_A": 3.56, "Voronoi_volume_A3": 8.8, "Bader_charge_e": -2.69}, "over_the_lowest_form_eV": {"r²SCAN": 0.0}}, {"form": "B", "N": {"neighbours_A": {"Al": [1.83, 1.83, 1.84], "Sc": [2.06]}, "next_atom_beyond_those_A": 3.17, "Voronoi_volume_A3": 10.4, "Bader_charge_e": -2.44}, "over_the_lowest_form_eV": {"r²SCAN": 0.7}}], "main_hops": [{"hop": 1, "between_forms": ["B", "B"], "atoms_that_move_A": [["N", 1.68]], "N_at_the_top": {"neighbours_A": {"Al": [1.81, 1.81]}, "next_atom_beyond_those_A": 2.07, "Voronoi_volume_A3": 9.7, "Bader_charge_e": -2.6}, "top_over_its_two_ends_eV": {"r²SCAN": [0.22, 0.22]}, "top_over_the_lowest_form_eV": {"r²SCAN": 0.92}}, {"hop": 2, "between_forms": ["A", "B"], "atoms_that_move_A": [["N", 1.89]], "N_at_the_top": {"neighbours_A": {"Al": [1.79, 1.79]}, "next_atom_beyond_those_A": 2.12, "Voronoi_volume_A3": 10.3, "Bader_charge_e": -2.35}, "top_over_its_two_ends_eV": {"r²SCAN": [1.06, 0.36]}, "top_over_the_lowest_form_eV": {"r²SCAN": 1.06}}], "lowest_route_in_any_direction": {"hops_in_a_repeat": 3, "repeat_A": 4.09, "highest_hop": 2, "migration_barrier_eV": {"r²SCAN": 1.06, "PBEsol": 1.1, "RPBE": 0.9}}}], "at_the_interface": [{"defect": "N as an interstitial", "searched": {"PET-MAD": {"starts": 122, "forms": 29, "paths": 127}, "r²SCAN": {"forms": 8, "paths": 6, "further_tops_looked_at": 25}}, "forms": [{"form": "A", "N": {"height_A": -1.56, "neighbours_A": {"Al": [1.79, 1.85, 1.9], "Sc": [2.06]}, "next_atom_beyond_those_A": 2.62, "Voronoi_volume_A3": 10.3}, "over_the_lowest_form_eV": {"r²SCAN": 0.0}}, {"form": "B", "N": {"height_A": -1.56, "neighbours_A": {"Al": [1.79, 1.84, 1.9], "Sc": [2.06]}, "next_atom_beyond_those_A": 2.62, "Voronoi_volume_A3": 10.3}, "over_the_lowest_form_eV": {"r²SCAN": 0.0}}, {"form": "C", "N": {"height_A": -1.98, "neighbours_A": {"Al": [1.89, 2.01, 2.05], "Sc": [2.09, 2.15]}, "next_atom_beyond_those_A": 2.4, "Voronoi_volume_A3": 9.1}, "over_the_lowest_form_eV": {"r²SCAN": 0.09}}, {"form": "D", "N": {"height_A": -1.98, "neighbours_A": {"Al": [1.89, 2.01, 2.05], "Sc": [2.09, 2.14]}, "next_atom_beyond_those_A": 2.4, "Voronoi_volume_A3": 9.1}, "over_the_lowest_form_eV": {"r²SCAN": 0.1}}, {"form": "E", "N": {"height_A": -2.04, "neighbours_A": {"Al": [1.77, 1.88, 1.93], "Sc": [2.13]}, "next_atom_beyond_those_A": 2.96, "Voronoi_volume_A3": 10.8}, "over_the_lowest_form_eV": {"r²SCAN": 0.2}}], "main_hops": [{"hop": 1, "between_forms": ["E", "A"], "atoms_that_move_A": [["N", 1.49]], "N_at_the_top": {"height_A": -1.84, "neighbours_A": {"Al": [1.78, 1.82]}, "next_atom_beyond_those_A": 2.12, "Voronoi_volume_A3": 9.9}, "top_over_its_two_ends_eV": {"r²SCAN": [0.0, 0.21]}, "top_over_the_lowest_form_eV": {"r²SCAN": 0.21}}, {"hop": 2, "between_forms": ["B", "E"], "atoms_that_move_A": [["N", 1.75]], "N_at_the_top": {"height_A": -1.83, "neighbours_A": {"Al": [1.78, 1.81]}, "next_atom_beyond_those_A": 2.13, "Voronoi_volume_A3": 9.9}, "top_over_its_two_ends_eV": {"r²SCAN": [0.21, 0.01]}, "top_over_the_lowest_form_eV": {"r²SCAN": 0.21}}, {"hop": 3, "between_forms": ["D", "A"], "atoms_that_move_A": [["N", 1.97]], "N_at_the_top": {"height_A": -1.85, "neighbours_A": {"Al": [1.81, 1.81], "Sc": [2.09, 2.16]}, "next_atom_beyond_those_A": 2.64, "Voronoi_volume_A3": 10.1}, "top_over_its_two_ends_eV": {"r²SCAN": [0.22, 0.32]}, "top_over_the_lowest_form_eV": {"r²SCAN": 0.32}}, {"hop": 4, "between_forms": ["B", "D"], "atoms_that_move_A": [["N", 1.56]], "N_at_the_top": {"height_A": -1.84, "neighbours_A": {"Al": [1.81, 1.81], "Sc": [2.09, 2.16]}, "next_atom_beyond_those_A": 2.64, "Voronoi_volume_A3": 10.1}, "top_over_its_two_ends_eV": {"r²SCAN": [0.32, 0.22]}, "top_over_the_lowest_form_eV": {"r²SCAN": 0.32}}], "lowest_route_along_[10-1]": {"hops_in_a_repeat": 4, "repeat_A": {"[10-1]": 5.78, "[-12-1]": 0.0}, "highest_hop": 4, "migration_barrier_eV": {"r²SCAN": 0.32, "PBEsol": 0.21, "RPBE": 0.26}}, "lowest_route_along_[-12-1]": {"hops_in_a_repeat": 4, "repeat_A": {"[10-1]": 2.89, "[-12-1]": 5.0}, "highest_hop": 4, "migration_barrier_eV": {"r²SCAN": 0.32, "PBEsol": 0.21, "RPBE": 0.26}}}], "result": {"in the perfect crystal": {"migration_barrier_eV": {"r²SCAN": 1.06, "PBEsol": 1.1, "RPBE": 0.9}}, "along [10-1]": {"migration_barrier_eV": {"r²SCAN": 0.32, "PBEsol": 0.21, "RPBE": 0.26}}, "along [-12-1]": {"migration_barrier_eV": {"r²SCAN": 0.32, "PBEsol": 0.21, "RPBE": 0.26}}, "segregation_energy_eV_negative_if_bound": {"r²SCAN": -0.22, "PBEsol": 0.03, "RPBE": -0.17}, "easiest_top_over_the_lowest_state_in_the_perfect_crystal_eV": {"r²SCAN": 0.1, "PBEsol": 0.24, "RPBE": 0.09}, "easiest_direction_less_the_perfect_crystal_eV": {"r²SCAN": -0.74, "PBEsol": -0.89, "RPBE": -0.64}, "agreement": "The methods agree on the sign. In r²SCAN, PBEsol and RPBE the migration barrier is lower along the interface. They span 0.25 eV, or 28% of the largest.", "with_the_segregation_energy_counted": {"about": "That difference plus the segregation energy is the change in the activation energy of the flux that this defect carries, while it's dilute and in equilibrium with the perfect crystal. A strongly bound one soon fills its sites, and then gains less. Another defect may carry more.", "easiest_direction_less_the_perfect_crystal_eV": {"r²SCAN": -0.97, "PBEsol": -0.86, "RPBE": -0.82}, "agreement": "The methods agree on the sign. In r²SCAN, PBEsol and RPBE that flux has a lower activation energy along the interface. They span 0.15 eV, or 15% of the largest."}, "log10_rates": {"about": "The common logarithm of (kT/h) exp(−E/kT), per second, with that migration barrier as E. The prefactor is assumed, and entropies and correlation are left out, so it may be off by a few powers of ten. It's for a defect that is already there.", "at_100_C": {"easiest direction": {"r²SCAN": 8.6, "PBEsol": 10.1, "RPBE": 9.4, "spread": 1.5}, "perfect crystal": {"r²SCAN": -1.4, "PBEsol": -2.0, "RPBE": 0.7, "spread": 2.7}}, "at_400_C": {"easiest direction": {"r²SCAN": 10.8, "PBEsol": 11.6, "RPBE": 11.2, "spread": 0.8}, "perfect crystal": {"r²SCAN": 5.2, "PBEsol": 4.9, "RPBE": 6.4, "spread": 1.5}}}}, "structures": {"of": "N as an interstitial, at the interface, relaxed in r²SCAN", "cell_A": [[8.6688, 5.0049, 0.0], [-8.6688, 5.0049, 0.0], [2.8896, -1.6683, 21.8474]], "interface_at_z_A": 10.92, "symbols": "Sc Al Al Al Ti Ti Ti Ti N N N N Sc Al Al Al Ti Ti Ti Ti N N N N Sc Al Al Al Ti Ti Ti Ti N N N N Sc Al Al Al Sc Al Al Al Sc Al Al Al Sc Al Al Al Al Al Al Sc N N N N Ti Ti Ti Ti N N N N Ti Ti Ti Ti N N N N Sc Al Al Al Sc Al Al Al Sc Al Al Al Sc Al Al Al Al Al Al Sc N N N N Ti Ti Ti Ti N N N N Ti Ti Ti Ti N N N N Sc Al Al Al Sc Al Al Al Sc Al Al Al Sc Al Al Al Al Al Al Sc N N N N Ti Ti Ti Ti N N N N Ti Ti Ti Ti N N N N N", "lowest_form_A": [[4.33, 0.84, 20.41], [-0.05, 3.37, 20.22], [1.44, 0.79, 20.22], [2.93, 3.37, 20.22], [7.22, -0.83, 17.76], [2.89, 1.67, 17.79], [4.33, -0.82, 17.79], [5.76, 1.67, 17.79], [5.8, -0.01, 19.09], [1.44, 2.51, 19.23], [2.85, -0.01, 19.09], [4.33, 2.54, 19.09], [1.44, 5.84, 20.41], [-2.94, 8.37, 20.22], [-1.45, 5.79, 20.22], [0.04, 8.37, 20.22], [4.33, 4.18, 17.76], [0.0, 6.68, 17.79], [1.44, 4.18, 17.79], [2.88, 6.68, 17.79], [2.91, 4.99, 19.09], [-1.45, 7.51, 19.23], [-0.04, 4.99, 19.09], [1.44, 7.55, 19.09], [7.22, 5.84, 20.41], [2.84, 8.37, 20.22], [4.33, 5.79, 20.22], [5.82, 8.37, 20.22], [10.11, 4.18, 17.76], [5.78, 6.68, 17.79], [7.22, 4.18, 17.79], [8.65, 6.68, 17.79], [8.69, 4.99, 19.09], [4.33, 7.51, 19.23], [5.74, 4.99, 19.09], [7.22, 7.55, 19.09], [4.33, 0.86, 0.81], [-0.01, 3.36, 0.82], [1.44, 0.84, 0.83], [2.9, 3.36, 0.83], [-1.44, 4.2, 3.17], [2.9, 1.69, 3.19], [1.44, 4.21, 3.19], [0.01, 1.7, 3.18], [1.46, 2.54, 5.54], [5.75, 0.09, 5.49], [4.34, 2.55, 5.53], [2.88, 0.04, 5.54], [4.32, 0.94, 7.9], [0.06, 3.38, 7.88], [1.44, 0.88, 7.92], [2.89, 3.39, 7.89], [2.94, 1.64, 10.39], [4.36, -0.86, 10.4], [5.73, 1.65, 10.39], [-1.47, 4.16, 10.16], [2.93, 0.02, 11.54], [4.33, 2.47, 11.53], [5.74, 0.03, 11.54], [1.44, 2.51, 11.37], [4.32, 0.83, 12.86], [-0.01, 3.34, 12.84], [1.44, 0.83, 12.83], [2.89, 3.34, 12.82], [2.88, 1.67, 14.07], [7.22, -0.83, 14.06], [5.78, 1.67, 14.06], [4.33, -0.84, 14.08], [4.33, 2.51, 15.3], [2.88, 0.01, 15.32], [1.44, 2.51, 15.32], [5.77, 0.01, 15.32], [2.88, 3.34, 16.56], [1.44, 0.85, 16.56], [0.0, 3.34, 16.56], [4.33, 0.84, 16.57], [1.44, 5.86, 0.82], [-2.9, 8.37, 0.83], [-1.45, 5.85, 0.83], [0.0, 8.37, 0.83], [-4.34, 9.21, 3.17], [0.0, 6.7, 3.19], [-1.45, 9.22, 3.19], [-2.89, 6.71, 3.17], [-1.44, 7.56, 5.55], [2.88, 5.05, 5.54], [1.45, 7.54, 5.54], [0.01, 5.05, 5.55], [1.46, 5.9, 7.95], [-2.86, 8.39, 7.92], [-1.43, 5.92, 7.9], [0.0, 8.39, 7.91], [0.04, 6.65, 10.4], [1.44, 4.24, 10.4], [2.85, 6.66, 10.42], [-4.34, 9.2, 10.2], [0.03, 5.03, 11.54], [1.43, 7.48, 11.54], [2.85, 5.02, 11.54], [-1.45, 7.52, 11.38], [1.44, 5.84, 12.88], [-2.91, 8.35, 12.83], [-1.46, 5.83, 12.83], [-0.0, 8.35, 12.83], [-0.01, 6.68, 14.06], [4.33, 4.16, 14.06], [2.89, 6.68, 14.08], [1.44, 4.17, 14.07], [1.43, 7.51, 15.32], [-0.01, 5.01, 15.31], [-1.45, 7.51, 15.32], [2.88, 5.0, 15.32], [-0.01, 8.35, 16.56], [-1.45, 5.85, 16.56], [-2.89, 8.34, 16.56], [1.44, 5.84, 16.57], [7.22, 5.86, 0.81], [2.87, 8.37, 0.82], [4.33, 5.85, 0.83], [5.78, 8.37, 0.83], [1.44, 9.2, 3.17], [5.78, 6.7, 3.19], [4.33, 9.21, 3.18], [2.88, 6.7, 3.18], [4.33, 7.55, 5.52], [8.67, 5.05, 5.55], [7.25, 7.52, 5.52], [5.78, 5.05, 5.55], [7.24, 5.89, 7.93], [2.91, 8.38, 7.9], [4.33, 5.89, 7.91], [5.88, 8.49, 7.63], [5.78, 6.68, 10.47], [7.22, 4.24, 10.39], [8.62, 6.65, 10.41], [1.47, 9.18, 10.2], [5.8, 5.03, 11.55], [7.23, 7.47, 11.57], [8.63, 5.03, 11.53], [4.28, 7.48, 11.54], [7.21, 5.83, 12.88], [2.87, 8.35, 12.85], [4.32, 5.82, 12.86], [5.79, 8.36, 12.85], [5.77, 6.68, 14.08], [10.1, 4.18, 14.06], [8.67, 6.68, 14.07], [7.22, 4.16, 14.07], [7.22, 7.51, 15.32], [5.77, 5.01, 15.32], [4.33, 7.51, 15.31], [8.66, 5.01, 15.31], [5.77, 8.34, 16.56], [4.33, 5.85, 16.56], [2.89, 8.34, 16.56], [7.22, 5.84, 16.57], [-3.08, 3.14, 9.36]], "top_of_the_easiest_route_A": [[4.33, 0.84, 20.41], [-0.05, 3.37, 20.22], [1.44, 0.79, 20.22], [2.93, 3.37, 20.22], [7.22, -0.83, 17.76], [2.89, 1.67, 17.79], [4.33, -0.82, 17.79], [5.76, 1.67, 17.79], [5.8, -0.01, 19.09], [1.44, 2.51, 19.23], [2.85, -0.01, 19.09], [4.33, 2.54, 19.09], [1.44, 5.84, 20.41], [-2.94, 8.37, 20.22], [-1.45, 5.79, 20.22], [0.04, 8.37, 20.22], [4.33, 4.18, 17.76], [0.0, 6.68, 17.79], [1.44, 4.18, 17.79], [2.88, 6.68, 17.79], [2.91, 4.99, 19.09], [-1.45, 7.51, 19.23], [-0.04, 4.99, 19.09], [1.44, 7.55, 19.09], [7.22, 5.84, 20.41], [2.84, 8.37, 20.22], [4.33, 5.79, 20.22], [5.82, 8.37, 20.22], [10.11, 4.18, 17.76], [5.78, 6.68, 17.79], [7.22, 4.18, 17.79], [8.65, 6.68, 17.79], [8.69, 4.99, 19.09], [4.33, 7.51, 19.23], [5.74, 4.99, 19.09], [7.22, 7.55, 19.09], [4.32, 0.83, 0.82], [-0.02, 3.34, 0.83], [1.43, 0.82, 0.83], [2.89, 3.34, 0.83], [-1.47, 4.16, 3.18], [2.88, 1.66, 3.19], [1.42, 4.17, 3.2], [-0.02, 1.65, 3.19], [1.43, 2.49, 5.56], [5.74, -0.02, 5.55], [4.32, 2.47, 5.54], [2.86, -0.03, 5.54], [4.3, 0.79, 7.95], [-0.03, 3.3, 7.91], [1.37, 0.9, 7.91], [2.88, 3.3, 7.92], [2.89, 1.68, 10.45], [4.35, -0.78, 10.52], [5.75, 1.68, 10.4], [-1.45, 4.18, 10.2], [2.91, 0.07, 11.57], [4.34, 2.48, 11.56], [5.74, 0.04, 11.54], [1.42, 2.52, 11.42], [4.35, 0.86, 12.89], [-0.02, 3.35, 12.83], [1.44, 0.84, 12.85], [2.9, 3.36, 12.84], [2.88, 1.68, 14.07], [7.22, -0.82, 14.06], [5.79, 1.69, 14.08], [4.33, -0.83, 14.07], [4.33, 2.51, 15.32], [2.88, 0.01, 15.31], [1.44, 2.52, 15.32], [5.78, 0.01, 15.32], [2.88, 3.34, 16.56], [1.44, 0.85, 16.56], [-0.0, 3.34, 16.56], [4.33, 0.84, 16.57], [1.43, 5.83, 0.82], [-2.92, 8.34, 0.83], [-1.46, 5.82, 0.83], [-0.01, 8.34, 0.83], [-4.35, 9.16, 3.18], [-0.03, 6.65, 3.18], [-1.46, 9.17, 3.2], [-2.91, 6.66, 3.2], [-1.47, 7.48, 5.57], [2.86, 4.99, 5.55], [1.4, 7.45, 5.5], [-0.03, 4.98, 5.55], [1.41, 5.77, 7.94], [-2.9, 8.31, 7.93], [-1.48, 5.85, 7.93], [-0.03, 8.3, 7.91], [0.05, 6.65, 10.39], [1.43, 4.22, 10.41], [2.84, 6.6, 10.4], [-4.33, 9.16, 10.2], [0.03, 5.04, 11.54], [1.46, 7.48, 11.51], [2.86, 5.02, 11.54], [-1.44, 7.52, 11.39], [1.44, 5.85, 12.87], [-2.9, 8.36, 12.84], [-1.45, 5.84, 12.83], [0.0, 8.36, 12.83], [-0.01, 6.69, 14.07], [4.33, 4.18, 14.06], [2.89, 6.69, 14.06], [1.44, 4.17, 14.07], [1.44, 7.52, 15.32], [-0.01, 5.01, 15.31], [-1.45, 7.52, 15.31], [2.89, 5.02, 15.32], [-0.01, 8.35, 16.56], [-1.45, 5.86, 16.56], [-2.89, 8.35, 16.56], [1.44, 5.85, 16.57], [7.21, 5.83, 0.82], [2.86, 8.34, 0.83], [4.32, 5.82, 0.82], [5.78, 8.34, 0.83], [1.42, 9.16, 3.17], [5.77, 6.65, 3.18], [4.31, 9.17, 3.19], [2.87, 6.65, 3.18], [4.33, 7.46, 5.51], [8.65, 4.98, 5.54], [7.21, 7.47, 5.54], [5.76, 4.98, 5.55], [7.21, 5.8, 7.93], [2.8, 8.21, 7.7], [4.31, 5.87, 7.94], [5.83, 8.3, 7.88], [5.81, 6.66, 10.38], [7.22, 4.23, 10.4], [8.63, 6.64, 10.39], [1.48, 9.17, 10.17], [5.8, 5.03, 11.53], [7.22, 7.48, 11.52], [8.64, 5.04, 11.53], [4.32, 7.5, 11.38], [7.22, 5.86, 12.86], [2.87, 8.36, 12.84], [4.33, 5.84, 12.83], [5.79, 8.35, 12.85], [5.77, 6.68, 14.07], [10.11, 4.18, 14.06], [8.67, 6.69, 14.07], [7.22, 4.18, 14.06], [7.22, 7.51, 15.31], [5.78, 5.02, 15.31], [4.33, 7.52, 15.31], [8.67, 5.01, 15.31], [5.77, 8.35, 16.56], [4.33, 5.85, 16.56], [2.89, 8.35, 16.56], [7.22, 5.85, 16.57], [3.25, -0.72, 9.08]]}, "run_times": ["search for forms and paths on the learned potential PET-MAD (157 atoms): 1,084 s on 16 vCPUs (AMD EPYC).", "r²SCAN relaxations of forms, paths and saddles in the DFT code, 14 runs (157 atoms): 10 to 132 s each on one H100.", "force constants on the learned potential PET-MAD, from which DFT's optimiser starts, 8 runs (157 atoms): 41 to 106 s each on 8 vCPUs (AMD EPYC, Intel Xeon).", "search for forms and paths on the learned potential PET-MAD, 16 runs (109 to 157 atoms): 2 to 488 s each on 8 vCPUs (AMD EPYC, Intel Xeon).", "r²SCAN single point, with a search for lower electronic states, in the DFT code, 9 runs (157 atoms): 34 to 46 s each on one H100.", "PBEsol stresses of the perfect crystal, for its lattice, in the DFT code (4 atoms): 5 s on 16 vCPUs (AMD EPYC).", "PBEsol single point, with a search for lower electronic states, in the DFT code, 4 runs (157 atoms): 20 to 27 s each on one H100.", "RPBE stresses of the perfect crystal, for its lattice, in the DFT code (4 atoms): 5 s on 16 vCPUs (AMD EPYC).", "RPBE single point, with a search for lower electronic states, in the DFT code, 4 runs (157 atoms): 22 to 41 s each on one H100.", "r²SCAN single point, with a search for lower electronic states, in the DFT code (156 atoms): 31 s on one H200.", "PBEsol single point, with a search for lower electronic states, in the DFT code (156 atoms): 17 s on one H200.", "RPBE single point, with a search for lower electronic states, in the DFT code (156 atoms): 18 s on one H200.", "r²SCAN relaxations of forms, paths and saddles in the DFT code, 4 runs (109 atoms): 300 to 660 s each on 8 vCPUs (Intel Xeon).", "r²SCAN single point, with a search for lower electronic states, in the DFT code, 5 runs (108 to 109 atoms): 318 to 807 s each on 8 vCPUs (AMD EPYC, Intel Xeon).", "PBEsol single point, with a search for lower electronic states, in the DFT code, 3 runs (108 to 109 atoms): 115 to 207 s each on 8 vCPUs (AMD EPYC, Intel Xeon).", "RPBE single point, with a search for lower electronic states, in the DFT code, 3 runs (108 to 109 atoms): 118 to 182 s each on 8 vCPUs (AMD EPYC, Intel Xeon)."]}